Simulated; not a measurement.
{"formula": "Na4RaSb2", "space_group": "R-3m", "property": "effective masses", "method": {"name": "r²SCAN+rVV10 without spin–orbit coupling or phonons, as the bare bands' conductivity masses, averaged over each edge's carriers at 300 K", "program": "The DFT code and BoltzTraP2 26.3.1", "known_error": "In our tests against HSE06 with spin–orbit coupling, r²SCAN's mean masses were 8% off for the electrons of 12 semiconductors and 13% off for the holes of nine, which were mostly too light."}, "notes": ["A carrier's mass is the harmonic mean over directions.", "The distance to the next band is the least at one k-point, among the states within 0.1 eV of the edge.", "Spin–orbit coupling on its heavy atoms can change the masses markedly.", "Coordinates of k are in the reciprocal axes of the conventional cell.", "The remaining notes are on the crystal's structure and ground state.", "Nearly all the compounds of Ra from which the hull is built are copies of like elements' compounds, so a missing competing phase is likelier than usual.", "The gap in r²SCAN+rVV10 is typically 20 to 30% too narrow, by our tests.", "With spin–orbit coupling a gap in r²SCAN+rVV10 is usually too narrow, so it needn't be nearer the real one than the gap without."], "structure": {"cell": {"a": 5.29, "c": 27.844}, "sites": [["Na", "6c", 0, 0, 0.1377], ["Na", "6c", 0, 0, 0.4232], ["Ra", "3a", 0, 0, 0], ["Sb", "6c", 0, 0, 0.2516]], "relaxed_in": "r²SCAN+rVV10", "starting_structure": "a guess, made by putting other elements into another crystal's structure, with its cell estimated from like compounds, by learned potentials and a fit to DFT's volumes"}, "values": {"electron_mass_mₑ": 0.14, "electron_masses_by_direction_mₑ": {"in the ab plane": 0.16, "along c": 0.11}, "electron_density_of_states_mass_mₑ": 0.13, "effective_density_of_conduction_states_at_300_K_per_cm3": 1.2e+18, "conduction_bottom_at": "Γ", "distance_to_the_next_conduction_band_eV": 1.27, "hole_mass_mₑ": 0.94, "hole_masses_by_direction_mₑ": {"in the ab plane": 1.3, "along c": 0.62}, "hole_density_of_states_mass_mₑ": 2.7, "effective_density_of_valence_states_at_300_K_per_cm3": 1.1e+20, "valence_top_at": "near k = (0.05, 0.05, 0)", "distance_to_the_next_valence_band_eV": 0.0}, "ground_state": {"method": "r²SCAN+rVV10", "program": "dft", "energy_above_hull_meV_per_atom": 4, "magnetic_order": "none"}, "notes_on_the_results": {"notes": ["The valence band comes within 0.02 eV of its top at Γ too."]}, "run_times": {"this_property": ["r²SCAN+rVV10 single point with band energies, 2 runs (7 atoms, 49 k-points): 16 s (bands at 1 k-point) and 22 s (bands at 35 k-points) on 4 vCPUs (Intel Xeon).", "r²SCAN+rVV10 single point with band energies, 5 runs (7 atoms, 49 k-points): from 6 s (bands at 160 k-points) to 27 s (bands at 320 k-points) on 16 vCPUs, summing to 74 s.", "BoltzTraP2, band interpolation and Boltzmann transport (7 atoms, 5 bands, 617 irreducible k-points): 19 s on 4 vCPUs (Intel Xeon).", "Together these used 24 vCPU-minutes."]}}